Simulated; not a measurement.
{"material": "Pnma Sr₃SiO(100) on F-43m BN(110)", "family": "junctions of semiconductors and insulators", "design": {"substrate": "BN F-43m", "film": "Sr3SiO", "fit": 1}, "method": "One abrupt interface between two stoichiometric slabs in vacuum, at 0 K, with the film strained to the substrate. Indices are on the axes of each space group's standard setting. Each crystal was relaxed beforehand in r²SCAN+rVV10 in VASP. The learned potential PET-MAD ranked its faces and endings, and with D3 chose the arrangement, and but for magnetic metals and some other magnets set the film's thinning and inner displacements and each slab's far face, which DFT holds as they are. r²SCAN+rVV10 in our DFT code (PAW, 480 eV, dipole correction) relaxed up to 6 Å on each side of the interface, and the same atoms of each slab alone, for up to three pairs of endings. The values are those of the pair with the highest work of separation less the cost of its two cuts, which is the potential's less what the bare slabs gain in DFT. Band edges are those of the unstrained bulk crystals in HSE06, plus any spin–orbit shift from r²SCAN in VASP, lined up by the atoms' potentials in each slab's middle, and followed to the interface along any field there.", "check_against_measurements": {"summary": "The valence offsets were compared with published measurements on 103 pairs, whatever face was measured, and the conduction offsets on 40, many of them derived from measured gaps. They were 0.91 and 0.93 eV off (root mean square). Half of the valence offsets were within 0.38 eV, but 19 missed by over 1 eV, and the worst by 3.9 eV. Sorted afterwards, those with a face that is said to be made neutral by a partly filled plane, or with a warning of a field, did no better than predicting no change, and those with a gap of over 6 eV were about 1.2 eV off. The work and the dipole are unchecked. About a fifth of the library was added after this comparison: most of its magnets, ordered alloys and semimetals, every crystal of over 24 atoms, and those with Pr, Nd or a noble gas.", "properties": {"valence offset": {"bar": "missed, with a mean error in a change of 0.92 eV, against a bar of 0.35 and 1.76 for predicting no change", "least_change_taken_as_resolved": "0.95 eV"}, "conduction offset": {"bar": "missed, with a mean error in a change of 0.70 eV, against a bar of 0.35 and 1.42 for predicting no change", "least_change_taken_as_resolved": "0.95 eV"}}}, "known_limit": "Our DFT code often warns that a k-mesh, which is shifted off Γ, lacks the crystal's symmetry. For 107 bulk crystals with that warning, the HSE06 gaps were within 0.1 eV of VASP's. Its effect on the slabs is untested.", "warnings": ["Nothing tests how far the two crystals would react in time, or whether this interface could be grown. Other faces, endings or oxygen contents can give very different values."], "caution": "Some of these results are doubtful; see the notes after them.", "substrate": {"formula": "BN", "space_group": "F-43m", "lattice_lengths_A": [3.611, 3.611, 3.611], "face": "(110)", "cells_in_the_ending": 1, "outer_planes_before_relaxing": "BN, BN at 1.3 Å, BN at 2.6 Å", "on_the_relaxed_bare_face": "each element's outermost atom lies at a depth of 0.0 Å for N and 0.2 Å for B", "hse06_gap_eV": 5.79, "r2scan_rvv10_gap_without_spin_orbit_coupling_eV": 4.96, "spin_orbit_coupling_included": false, "bare_ionisation_energy_eV": 7.94, "bare_electron_affinity_eV": 2.15}, "film": {"formula": "Sr3SiO", "space_group": "Pnma", "lattice_lengths_A": [7.107, 10.057, 7.12], "face": "(100)", "cells_in_the_ending": 1, "outer_planes_before_relaxing": "Sr₂, Sr₂Si₂O₂ at 1.6 Å", "on_the_relaxed_bare_face": "each element's outermost atom lies at a depth of 0.0 Å for Sr, 1.3 Å for O and 1.4 Å for Si", "note": "The lattice lengths are the unstrained crystal's, and the bare levels the strained film's.", "hse06_gap_eV": 0.68, "r2scan_rvv10_gap_without_spin_orbit_coupling_eV": 0.47, "spin_orbit_coupling_included": true, "bare_ionisation_energy_eV": 2.12, "bare_electron_affinity_eV": 1.44}, "fit": "1 cell of Sr₃SiO(100) on 8 of BN(110), with [001] along [001], in 73.7 Å² and 246 atoms; the film is strained by +1.6% and +1.4% in the plane and −0.7% along its normal", "values": {"valence_offset_eV": 4.24, "conduction_offset_eV": -0.87, "work_of_separation_J_per_m2": 0.67, "shortest_distance_across_A": 2.71, "interface_dipole_eV": -1.58, "alignment": "straddling (type I), with the lower conduction edge in Sr₃SiO and the higher valence edge in Sr₃SiO"}, "standard_errors": {}, "definitions": {"valence_offset_eV": "The film's valence edge less the substrate's.", "conduction_offset_eV": "The film's conduction edge less the substrate's.", "work_of_separation_J_per_m2": "The energy to part the interface into two relaxed slabs, with the film still strained.", "shortest_distance_across_A": "The shortest distance between an atom of the substrate and one of the film.", "interface_dipole_eV": "How far joining raises the film's levels against the substrate's, from where a common vacuum level puts them."}, "search": ["the learned potential PET-MAD, with D3's dispersion, relaxed 32 placings, and has a work of separation of 1.07 J/m² for this one", "BN ends, before relaxing and in one cell of its face, in BN, BN at 1.3 Å, BN at 2.6 Å", "Sr₃SiO ends, before relaxing and in one cell of its face, in Sr₂, Sr₂Si₂O₂ at 1.6 Å"], "other_endings": [], "bonding": "shortest distance across 2.71 Å (Sr–N, the film's atom first); contacts within 1.17 times their covalent radii and 0.7 Å of both atoms' shortest: Sr–N 8.1 per nm² at 2.71–3.06 Å, Sr–B 6.8 per nm² at 2.95–3.18 Å", "structure": {"cell_A": [[0.0, 7.221, 0.0], [-10.212, 0.0, 0.0], [0.0, 0.0, 51.84]], "symbols": "B N B N B N B N B N B N B N B N B N B N B N B N B N B N B N B N B N B N B N B N B N B N B N B N B N B N B N B N B N B N B N B N B N B N B N B N B N B N B N B N B N B N B N B N B N B N B N B N B N B N B N B N B N B N B N B N B N B N B N B N B N B N B N B N B N B N B N B N B N B N B N B N B N B N B N B N B N B N B N B N B N B N B N B N B N B N B N B N Sr Sr Si Sr O O Sr Si Sr Sr Sr Sr Si Sr O O Sr Si Sr Sr Sr Sr Si Sr O O Sr Si Sr Sr Sr Sr Si Sr O O Sr Si Sr Sr Sr Sr Si Sr O O Sr Si Sr Sr Sr Sr Si Sr O O Sr Si Sr Sr Sr Sr Si Sr O O Sr Si Sr Sr", "substrate_atoms": 176, "positions_from_the_learned_potential_A": [[-7.66, 3.42, 6.75], [-6.38, 2.76, 6.53], [-6.38, 1.8, 7.76], [-7.66, 0.92, 7.77], [-7.66, 7.22, 9.1], [-6.38, 2.71, 9.08], [-6.38, 1.81, 10.35], [-7.66, 0.9, 10.35], [-7.66, 3.61, 11.63], [-6.38, 2.71, 11.63], [-6.38, 1.81, 12.9], [-7.66, 0.9, 12.9], [-7.66, 0.0, 14.18], [-6.38, 2.71, 14.18], [-6.38, 1.81, 15.46], [-7.66, 0.9, 15.46], [-7.66, 0.0, 16.68], [-6.38, 2.72, 16.73], [-6.39, 1.82, 18.0], [-7.66, 0.94, 18.03], [-7.66, 7.05, 19.03], [-6.39, 2.78, 19.3], [-7.66, 7.03, 6.75], [-6.38, 6.38, 6.53], [-6.38, 5.41, 7.76], [-7.66, 4.53, 7.77], [-7.66, 3.61, 9.1], [-6.38, 6.32, 9.08], [-6.38, 5.42, 10.35], [-7.66, 4.51, 10.35], [-7.66, 7.22, 11.63], [-6.38, 6.32, 11.63], [-6.38, 5.42, 12.9], [-7.66, 4.51, 12.9], [-7.66, 3.61, 14.18], [-6.38, 6.32, 14.18], [-6.38, 5.42, 15.46], [-7.66, 4.51, 15.46], [-7.66, 3.61, 16.69], [-6.38, 6.33, 16.74], [-6.38, 5.43, 18.02], [-7.66, 4.56, 18.04], [-7.66, 3.46, 19.03], [-6.37, 6.43, 19.33], [-5.11, 3.42, 6.75], [-3.83, 2.76, 6.53], [-3.83, 1.8, 7.76], [-5.11, 0.92, 7.77], [-5.11, 7.22, 9.1], [-3.83, 2.71, 9.08], [-3.83, 1.81, 10.35], [-5.11, 0.9, 10.35], [-5.11, 3.61, 11.63], [-3.83, 2.71, 11.63], [-3.83, 1.81, 12.9], [-5.11, 0.9, 12.9], [-5.11, 0.0, 14.18], [-3.83, 2.71, 14.18], [-3.83, 1.81, 15.46], [-5.11, 0.9, 15.46], [-5.1, 7.22, 16.69], [-3.83, 2.72, 16.74], [-3.82, 1.81, 18.0], [-5.1, 0.95, 18.02], [-5.11, 7.08, 19.03], [-3.82, 2.78, 19.3], [-5.11, 7.03, 6.75], [-3.83, 6.38, 6.53], [-3.83, 5.41, 7.76], [-5.11, 4.53, 7.77], [-5.11, 3.61, 9.1], [-3.83, 6.32, 9.08], [-3.83, 5.42, 10.35], [-5.11, 4.51, 10.35], [-5.11, 7.22, 11.63], [-3.83, 6.32, 11.63], [-3.83, 5.42, 12.9], [-5.11, 4.51, 12.9], [-5.11, 3.61, 14.18], [-3.83, 6.32, 14.18], [-3.83, 5.42, 15.46], [-5.11, 4.51, 15.46], [-5.11, 3.61, 16.69], [-3.83, 6.33, 16.75], [-3.83, 5.43, 18.03], [-5.11, 4.55, 18.06], [-5.11, 3.44, 19.06], [-3.84, 6.42, 19.33], [-2.55, 3.42, 6.75], [-1.28, 2.76, 6.53], [-1.28, 1.8, 7.76], [-2.55, 0.92, 7.77], [-2.55, 7.22, 9.1], [-1.28, 2.71, 9.08], [-1.28, 1.81, 10.35], [-2.55, 0.9, 10.35], [-2.55, 3.61, 11.63], [-1.28, 2.71, 11.63], [-1.28, 1.81, 12.9], [-2.55, 0.9, 12.9], [-2.55, 0.0, 14.18], [-1.28, 2.71, 14.18], [-1.28, 1.81, 15.46], [-2.55, 0.9, 15.46], [-2.55, 7.22, 16.69], [-1.28, 2.72, 16.74], [-1.28, 1.82, 18.0], [-2.56, 0.94, 18.02], [-2.55, 7.05, 19.03], [-1.3, 2.78, 19.31], [-2.55, 7.03, 6.75], [-1.28, 6.38, 6.53], [-1.28, 5.41, 7.76], [-2.55, 4.53, 7.77], [-2.55, 3.61, 9.1], [-1.28, 6.32, 9.08], [-1.28, 5.42, 10.35], [-2.55, 4.51, 10.35], [-2.55, 7.22, 11.63], [-1.28, 6.32, 11.63], [-1.28, 5.42, 12.9], [-2.55, 4.51, 12.9], [-2.55, 3.61, 14.18], [-1.28, 6.32, 14.18], [-1.28, 5.42, 15.46], [-2.55, 4.51, 15.46], [-2.55, 3.61, 16.69], [-1.28, 6.32, 16.74], [-1.28, 5.43, 18.03], [-2.56, 4.56, 18.05], [-2.56, 3.46, 19.02], [-1.27, 6.42, 19.31], [-0.0, 3.42, 6.75], [-8.94, 2.76, 6.53], [-8.94, 1.8, 7.76], [-0.0, 0.92, 7.77], [-10.21, 7.22, 9.1], [-8.94, 2.71, 9.08], [-8.94, 1.81, 10.35], [-10.21, 0.9, 10.35], [0.0, 3.61, 11.63], [-8.94, 2.71, 11.63], [-8.94, 1.81, 12.9], [-10.21, 0.9, 12.9], [-10.21, 0.0, 14.18], [-8.94, 2.71, 14.18], [-8.94, 1.81, 15.46], [0.0, 0.9, 15.46], [-10.21, 7.22, 16.69], [-8.93, 2.72, 16.74], [-8.93, 1.82, 18.01], [-10.21, 0.95, 18.04], [-10.21, 7.07, 19.04], [-8.92, 2.78, 19.31], [-0.0, 7.03, 6.75], [-8.94, 6.38, 6.53], [-8.94, 5.41, 7.76], [-0.0, 4.53, 7.77], [-10.21, 3.61, 9.1], [-8.94, 6.32, 9.08], [-8.94, 5.42, 10.35], [-10.21, 4.51, 10.35], [0.0, 7.22, 11.63], [-8.94, 6.32, 11.63], [-8.94, 5.42, 12.9], [-10.21, 4.51, 12.9], [-10.21, 3.61, 14.18], [-8.94, 6.32, 14.18], [-8.94, 5.42, 15.46], [0.0, 4.51, 15.46], [-0.0, 3.61, 16.7], [-8.93, 6.33, 16.74], [-8.94, 5.43, 18.02], [-0.0, 4.55, 18.06], [-0.0, 3.44, 19.07], [-8.93, 6.42, 19.31], [-2.5, 4.45, 45.31], [-7.74, 4.45, 45.31], [-5.12, 3.34, 43.9], [-0.01, 7.07, 44.13], [-2.52, 6.51, 44.0], [-7.73, 6.51, 44.0], [-5.12, 6.56, 43.91], [-0.01, 3.22, 43.78], [-2.76, 1.55, 42.62], [-7.47, 1.55, 42.62], [-2.3, 5.16, 41.96], [-7.94, 5.16, 41.96], [-5.12, 6.76, 40.6], [-0.01, 2.68, 40.5], [-2.55, 3.07, 40.49], [-7.68, 3.07, 40.49], [-5.12, 3.43, 40.51], [-0.02, 6.72, 40.35], [-2.86, 1.09, 38.94], [-7.37, 1.09, 38.94], [-2.27, 4.7, 38.58], [-7.97, 4.7, 38.57], [-5.13, 3.07, 37.09], [-0.01, 7.1, 37.03], [-2.57, 6.7, 36.99], [-7.67, 6.69, 36.99], [-5.12, 6.29, 36.95], [-0.01, 3.1, 36.89], [-2.87, 1.47, 35.41], [-7.38, 1.47, 35.4], [-2.27, 5.08, 35.05], [-7.97, 5.08, 35.05], [-5.12, 6.71, 33.57], [-0.02, 2.68, 33.5], [-2.57, 3.08, 33.46], [-7.68, 3.09, 33.46], [-5.12, 3.49, 33.42], [-0.02, 6.68, 33.36], [-2.86, 1.09, 31.88], [-7.37, 1.09, 31.88], [-2.27, 4.7, 31.52], [-7.97, 4.7, 31.52], [-5.13, 3.07, 30.04], [-0.01, 7.1, 29.97], [-2.57, 6.7, 29.93], [-7.67, 6.69, 29.93], [-5.12, 6.29, 29.89], [-0.01, 3.1, 29.83], [-2.87, 1.47, 28.35], [-7.38, 1.47, 28.35], [-2.27, 5.08, 27.99], [-7.97, 5.08, 27.99], [-5.12, 6.69, 26.69], [-0.02, 2.77, 26.36], [-2.6, 3.1, 26.49], [-7.65, 3.1, 26.49], [-5.12, 3.5, 26.44], [-0.02, 6.67, 26.39], [-2.92, 1.01, 24.87], [-7.33, 1.01, 24.87], [-2.47, 4.67, 24.26], [-7.76, 4.67, 24.26], [-5.12, 3.03, 23.25], [-0.02, 6.75, 22.83], [-2.66, 6.84, 22.88], [-7.6, 6.84, 22.89], [-5.12, 6.2, 22.19], [-0.02, 2.83, 23.21], [-2.62, 1.76, 21.56], [-7.62, 1.76, 21.56]], "relaxed_positions_A": [[-7.66, 3.42, 6.75], [-6.38, 2.76, 6.53], [-6.38, 1.8, 7.76], [-7.66, 0.92, 7.77], [-7.66, 7.22, 9.1], [-6.38, 2.71, 9.08], [-6.38, 1.81, 10.35], [-7.66, 0.9, 10.35], [-7.66, 3.61, 11.63], [-6.38, 2.71, 11.63], [-6.38, 1.81, 12.9], [-7.66, 0.9, 12.9], [-7.66, 0.0, 14.18], [-6.38, 2.71, 14.18], [-6.38, 1.81, 15.46], [-7.66, 0.9, 15.46], [-7.66, -0.01, 16.72], [-6.38, 2.71, 16.72], [-6.39, 1.79, 18.03], [-7.66, 0.91, 18.01], [-7.66, 7.02, 19.05], [-6.4, 2.74, 19.27], [-7.66, 7.03, 6.75], [-6.38, 6.38, 6.53], [-6.38, 5.41, 7.76], [-7.66, 4.53, 7.77], [-7.66, 3.61, 9.1], [-6.38, 6.32, 9.08], [-6.38, 5.42, 10.35], [-7.66, 4.51, 10.35], [-7.66, 7.22, 11.63], [-6.38, 6.32, 11.63], [-6.38, 5.42, 12.9], [-7.66, 4.51, 12.9], [-7.66, 3.61, 14.18], [-6.38, 6.32, 14.18], [-6.38, 5.42, 15.46], [-7.66, 4.51, 15.46], [-7.66, 3.61, 16.71], [-6.38, 6.31, 16.73], [-6.38, 5.41, 18.07], [-7.66, 4.53, 18.03], [-7.66, 3.42, 19.03], [-6.38, 6.39, 19.32], [-5.11, 3.42, 6.75], [-3.83, 2.76, 6.53], [-3.83, 1.8, 7.76], [-5.11, 0.92, 7.77], [-5.11, 7.22, 9.1], [-3.83, 2.71, 9.08], [-3.83, 1.81, 10.35], [-5.11, 0.9, 10.35], [-5.11, 3.61, 11.63], [-3.83, 2.71, 11.63], [-3.83, 1.81, 12.9], [-5.11, 0.9, 12.9], [-5.11, 0.0, 14.18], [-3.83, 2.71, 14.18], [-3.83, 1.81, 15.46], [-5.11, 0.9, 15.46], [-5.11, 7.21, 16.72], [-3.83, 2.71, 16.73], [-3.83, 1.79, 18.03], [-5.11, 0.92, 18.01], [-5.11, 7.06, 19.07], [-3.81, 2.74, 19.28], [-5.11, 7.03, 6.75], [-3.83, 6.38, 6.53], [-3.83, 5.41, 7.76], [-5.11, 4.53, 7.77], [-5.11, 3.61, 9.1], [-3.83, 6.32, 9.08], [-3.83, 5.42, 10.35], [-5.11, 4.51, 10.35], [-5.11, 7.22, 11.63], [-3.83, 6.32, 11.63], [-3.83, 5.42, 12.9], [-5.11, 4.51, 12.9], [-5.11, 3.61, 14.18], [-3.83, 6.32, 14.18], [-3.83, 5.42, 15.46], [-5.11, 4.51, 15.46], [-5.11, 3.6, 16.72], [-3.83, 6.31, 16.73], [-3.84, 5.41, 18.07], [-5.1, 4.52, 18.05], [-5.11, 3.41, 19.12], [-3.84, 6.39, 19.32], [-2.55, 3.42, 6.75], [-1.28, 2.76, 6.53], [-1.28, 1.8, 7.76], [-2.55, 0.92, 7.77], [-2.55, 7.22, 9.1], [-1.28, 2.71, 9.08], [-1.28, 1.81, 10.35], [-2.55, 0.9, 10.35], [-2.55, 3.61, 11.63], [-1.28, 2.71, 11.63], [-1.28, 1.81, 12.9], [-2.55, 0.9, 12.9], [-2.55, 0.0, 14.18], [-1.28, 2.71, 14.18], [-1.28, 1.81, 15.46], [-2.55, 0.9, 15.46], [-2.55, 7.21, 16.72], [-1.28, 2.71, 16.73], [-1.28, 1.79, 18.04], [-2.55, 0.91, 18.01], [-2.55, 7.02, 19.05], [-1.29, 2.74, 19.29], [-2.55, 7.03, 6.75], [-1.28, 6.38, 6.53], [-1.28, 5.41, 7.76], [-2.55, 4.53, 7.77], [-2.55, 3.61, 9.1], [-1.28, 6.32, 9.08], [-1.28, 5.42, 10.35], [-2.55, 4.51, 10.35], [-2.55, 7.22, 11.63], [-1.28, 6.32, 11.63], [-1.28, 5.42, 12.9], [-2.55, 4.51, 12.9], [-2.55, 3.61, 14.18], [-1.28, 6.32, 14.18], [-1.28, 5.42, 15.46], [-2.55, 4.51, 15.46], [-2.55, 3.61, 16.71], [-1.27, 6.31, 16.73], [-1.27, 5.41, 18.07], [-2.55, 4.53, 18.03], [-2.55, 3.42, 19.03], [-1.27, 6.38, 19.31], [-0.0, 3.42, 6.75], [-8.94, 2.76, 6.53], [-8.94, 1.8, 7.76], [-0.0, 0.92, 7.77], [-10.21, 7.22, 9.1], [-8.94, 2.71, 9.08], [-8.94, 1.81, 10.35], [-10.21, 0.9, 10.35], [0.0, 3.61, 11.63], [-8.94, 2.71, 11.63], [-8.94, 1.81, 12.9], [-10.21, 0.9, 12.9], [-10.21, 0.0, 14.18], [-8.94, 2.71, 14.18], [-8.94, 1.81, 15.46], [0.0, 0.9, 15.46], [-10.21, 7.21, 16.72], [-8.94, 2.71, 16.73], [-8.93, 1.79, 18.04], [-10.21, 0.92, 18.02], [-10.21, 7.06, 19.08], [-8.92, 2.74, 19.29], [-0.0, 7.03, 6.75], [-8.94, 6.38, 6.53], [-8.94, 5.41, 7.76], [-0.0, 4.53, 7.77], [-10.21, 3.61, 9.1], [-8.94, 6.32, 9.08], [-8.94, 5.42, 10.35], [-10.21, 4.51, 10.35], [0.0, 7.22, 11.63], [-8.94, 6.32, 11.63], [-8.94, 5.42, 12.9], [-10.21, 4.51, 12.9], [-10.21, 3.61, 14.18], [-8.94, 6.32, 14.18], [-8.94, 5.42, 15.46], [0.0, 4.51, 15.46], [-0.0, 3.6, 16.72], [-8.94, 6.31, 16.73], [-8.94, 5.41, 18.07], [0.0, 4.52, 18.05], [0.0, 3.41, 19.1], [-8.94, 6.38, 19.31], [-2.48, 4.28, 45.12], [-7.73, 4.28, 45.12], [-5.11, 3.17, 43.71], [-0.0, 6.9, 43.94], [-2.5, 6.35, 43.81], [-7.72, 6.35, 43.81], [-5.11, 6.39, 43.72], [-0.0, 3.05, 43.59], [-2.75, 1.38, 42.43], [-7.46, 1.38, 42.43], [-2.28, 4.99, 41.77], [-7.93, 4.99, 41.77], [-5.11, 6.59, 40.42], [0.0, 2.51, 40.31], [-2.54, 2.91, 40.3], [-7.67, 2.91, 40.3], [-5.11, 3.26, 40.32], [-0.01, 6.56, 40.17], [-2.85, 0.93, 38.75], [-7.36, 0.92, 38.75], [-2.25, 4.54, 38.39], [-7.95, 4.54, 38.39], [-5.11, 2.9, 36.9], [-0.0, 6.93, 36.84], [-2.56, 6.53, 36.8], [-7.66, 6.53, 36.8], [-5.11, 6.12, 36.76], [0.0, 2.93, 36.7], [-2.86, 1.3, 35.22], [-7.37, 1.3, 35.22], [-2.26, 4.91, 34.86], [-7.96, 4.91, 34.86], [-5.11, 6.54, 33.38], [-0.0, 2.51, 33.31], [-2.55, 2.92, 33.27], [-7.66, 2.92, 33.27], [-5.11, 3.32, 33.23], [-0.01, 6.51, 33.17], [-2.85, 0.93, 31.69], [-7.36, 0.92, 31.69], [-2.25, 4.54, 31.33], [-7.95, 4.54, 31.33], [-5.11, 2.9, 29.85], [-0.0, 6.93, 29.78], [-2.56, 6.53, 29.74], [-7.66, 6.53, 29.74], [-5.11, 6.12, 29.7], [0.0, 2.93, 29.64], [-2.86, 1.3, 28.16], [-7.37, 1.3, 28.16], [-2.26, 4.91, 27.8], [-7.96, 4.91, 27.8], [-5.11, 6.51, 26.44], [-0.0, 2.61, 26.21], [-2.57, 2.94, 26.27], [-7.65, 2.94, 26.27], [-5.11, 3.27, 26.27], [-0.0, 6.49, 26.12], [-2.82, 0.82, 24.68], [-7.4, 0.82, 24.68], [-2.47, 4.52, 24.15], [-7.75, 4.52, 24.15], [-5.11, 2.83, 23.0], [-0.0, 6.4, 22.42], [-2.62, 6.62, 22.72], [-7.6, 6.62, 22.72], [-5.11, 6.01, 22.08], [-0.0, 2.55, 22.98], [-2.63, 1.57, 21.42], [-7.59, 1.57, 21.42]], "largest_force_eV_per_A": 0.082}, "notes_on_the_results": {"warnings": ["The joined cell has next to no gap in r²SCAN, so the offsets depend on how the states there are filled."]}, "run_times": ["structure search with the learned potential PET-MAD and D3 (246 atoms): 819 s on 16 vCPUs (AMD EPYC).", "r²SCAN+rVV10 potentials and edges of a bulk crystal in our DFT code, 2 runs (2 to 20 atoms): 5 to 8 s each on 16 vCPUs (AMD EPYC).", "HSE06 band edges of a bulk crystal in our DFT code (2 atoms): 6 s on 16 vCPUs (AMD EPYC).", "HSE06 band edges of a bulk crystal in our DFT code (20 atoms): 11 s on 60 vCPUs (AMD EPYC).", "r²SCAN+rVV10 relaxation of a slab in our DFT code, 3 runs (70 to 246 atoms): 80 to 1,670 s each on 16 vCPUs (AMD EPYC).", "r²SCAN+rVV10 single point of a slab in our DFT code, 3 runs (70 to 246 atoms): 47 to 187 s each on 16 vCPUs (AMD EPYC)."]}